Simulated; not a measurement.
{"formula": "Ba3GdIrO6", "space_group": "R-3c", "property": "effective masses", "method": {"name": "r²SCAN without spin–orbit coupling or phonons, as the bare bands' conductivity masses, averaged over each edge's carriers at 300 K", "program": "The DFT code and BoltzTraP2 26.3.1", "known_error": "We have no test on magnets or on bands as narrow as its holes', whose masses depend strongly on the functional, and whose real carriers often hop as small polarons."}, "notes": ["A carrier's mass is the harmonic mean over directions.", "The distance to the next band is the least at one k-point, among the states within 0.1 eV of the edge.", "Spin–orbit coupling on its heavy atoms can change the masses markedly.", "The moments are held in their order, which a real crystal may have lost at 300 K. Another order, even of nearly the same energy, can halve or double a heavy mass.", "Coordinates of k are in the reciprocal axes of the conventional cell.", "The remaining notes are on the crystal's structure and ground state.", "The gap in r²SCAN is typically 20 to 30% too narrow, by our tests.", "With spin–orbit coupling a gap in r²SCAN is usually too narrow, so it needn't be nearer the real one than the gap without.", "r²SCAN can choose the wrong magnetic order, or give one to a crystal that really has none."], "caution": "Some of these results are doubtful; see the notes after them.", "values": {"electron_mass_mₑ": 1.2, "electron_masses_by_direction_mₑ": {"in the ab plane": 5.3, "along c": 0.47}, "electron_density_of_states_mass_mₑ": 3.1, "effective_density_of_conduction_states_at_300_K_per_cm3": 1.4e+20, "conduction_bottom_at": "Γ", "distance_to_the_next_conduction_band_of_its_spin_eV": 0.29, "hole_mass_mₑ": 5.7, "hole_masses_by_direction_mₑ": {"in the ab plane": 5.1, "along c": 7.5}, "hole_density_of_states_mass_mₑ": 10, "effective_density_of_valence_states_at_300_K_per_cm3": 8.5e+20, "valence_top_at": "zone-boundary point k = (0.5, 0.5, 0)", "distance_to_the_next_valence_band_of_its_spin_eV": 0.0}, "structure": {"cell": {"a": 10.309, "c": 11.707}, "sites": [["Ba", "18e", 0.3675, 0, 0.25], ["Gd", "6a", 0, 0, 0.25], ["Ir", "6b", 0, 0, 0], ["O", "36f", 0.0185, 0.1698, 0.3877]], "relaxed_in": "r²SCAN", "starting_structure": "a guess, made by putting other elements into another crystal's structure, and relaxing or resizing it with learned potentials"}, "ground_state": {"method": "r²SCAN", "program": "dft", "energy_above_hull_meV_per_atom": 0, "magnetic_order": "antiferromagnetic", "kind_of_order_is_decided_in_this_method": false}, "notes_on_the_results": {"notes": ["HSE06 puts the valence top at Γ, so the holes' masses may differ from these.", "The remaining notes are on the crystal's structure and ground state.", "The magnetic order is undecided, since the lowest states are too close to rank with confidence.", "The gap depends on the order: in r²SCAN and on the same k-points, another state, with a net moment of 7.0 μB per formula unit, has a gap that is 0.09 eV narrower."]}, "run_times": {"this_property": ["r²SCAN single point with band energies, 5 runs (22 atoms, 112 k-points, spin-polarised): from 24 s (bands at 26 k-points) to 3.9 min (bands at 320 k-points) on 16 vCPUs, summing to 13 min.", "BoltzTraP2, band interpolation and Boltzmann transport (22 atoms, 16 bands, 412 irreducible k-points): 7 s on 4 vCPUs (AMD EPYC).", "Together these used 3.5 vCPU-hours."]}}